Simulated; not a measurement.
{"property": "nucleation of a metal on a surface: a small cluster, flat against heaped", "metal": "Mg", "atoms": 3, "substrate": "monolayer MoSe₂", "series": ["Mg clusters on monolayer MoSe₂, by the number of atoms", "Clusters of 3 atoms on monolayer MoSe₂, by the metal", "Clusters of 3 Mg atoms, by the substrate"], "slab": "It's one free-standing layer. Its cell has 48 atoms.", "method": "Plane-wave PAW DFT, with a dipole correction, a 2×2 k-mesh and 0.03 eV of Gaussian smearing, from which the energies are extrapolated to none. r²SCAN+rVV10 (cutoff 450 eV) chose the structures. PBEsol (420 eV) and rev-vdW-DF2 (420 eV) relaxed those again wherever they give a value, with no wider search. Each of these has its own lattice constant. In the DFT code each final energy had a search for lower electronic states with collinear spins, which doesn't try every magnetic order. There is no spin–orbit, zero-point or thermal term, and no vibrations were calculated. The free atom is in each method's lowest state, which needn't be the real atom's.", "search": "The learned potentials PET-MAD-S v1.6.0 and PET-OMat-S v1.0.0 (with D3) and a third one relaxed 390 random, grown and altered starts, and any that split or came within 4.3 Å of its periodic image was dropped. r²SCAN+rVV10 at 450 eV on a 1×1 k-mesh shifted off Γ began to relax 15 of their low structures, and went on with 5, of which 3 had the full settings. A potential also chose some of the relaxations' steps, but every structure here ends on DFT's own forces (at most 0.06 eV/Å, or 0.08 in the other relaxed methods).", "definitions": "A cluster is heaped if an atom sits on top of others, or stands over 1.2 Å above one and clearly further from the slab, so an upright one counts. Any other is called flat, and can be tilted, puckered or even three-dimensional. Either may be a saddle. One under which a bond of the slab has parted counts apart, as reacted. Reactions, alloying and defects weren't searched for. But for their difference, the energies are of the lower of flat and heaped, and a positive binding is a gain.", "known_errors": "This method missed our own marks against measurements. In r²SCAN+rVV10, dimers' binding on metals had a median error of 47% (0.09 eV; always guessing the measured median gives 34%), too strong in 6 of 14, with the right sign in 10 of 11 changes over 0.1 eV. Lone atoms' binding, nearly all on metals, had a median error of 26% (0.53 eV; always guessing the measured median gives 15%), too strong in 21 of 26, with the right sign in 48 of 62 changes over 0.1 eV. Whether the flat cluster of six is the lower gave the observed wetting in 50 of 59 pairs, and wrongly said 'wets' in 9 and 'does not wet' in 0, while guessing that metals alone are wetted gets 50. No nitride, silica or passivated face was among these. A search of twice the effort from another seed, on 25 random pairs of this sort, ended over 0.1 eV lower for 8 of 129 structures and as much higher for 1 (by at most 1.2 eV, or 11% of that one's binding against free atoms). It found 6 forms that the first hadn't, and missed 3. With a denser mesh (and a metal one layer thicker) or a wider sheet, the binding per atom of 12 clusters of four against free atoms moved by at most 0.09 eV (2%). Heaped less flat moved by at most 0.11 eV (10% of its mean size), but for one case whose new search missed the lowest heap, by 2.0 eV.", "energies_eV": {"heaped less flat, for the whole cluster (positive if flat is lower)": {"r²SCAN+rVV10": 0.5, "PBEsol": 0.56, "rev-vdW-DF2": 0.44}, "binding per atom, against lone adatoms": {"r²SCAN+rVV10": 0.36, "PBEsol": 0.35, "rev-vdW-DF2": 0.24}, "binding of the last atom, against a lone adatom": {"r²SCAN+rVV10": 0.68, "PBEsol": 0.68, "rev-vdW-DF2": 0.46}, "energy per atom over the bulk metal": {"r²SCAN+rVV10": 1.04, "PBEsol": 0.93, "rev-vdW-DF2": 0.77}, "binding per atom, against free atoms": {"r²SCAN+rVV10": 0.78, "PBEsol": 0.78, "rev-vdW-DF2": 0.6}}, "agreement_on_the_sign": {"heaped less flat, for the whole cluster (positive if flat is lower)": "all 3 methods agree", "binding per atom, against lone adatoms": "all 3 methods agree"}, "structures_in_r²SCAN+rVV10": {"surface_cell_ang": [[13.22, 0.0], [6.61, 11.44]], "flat": {"shape": "planar", "raised_atoms": 0, "distances_between_neighbours_ang": [3.1, 3.1, 3.1], "each_atom's_nearest_in_the_slab_ang": ["Se 2.80, Se 2.94, Se 2.94", "Se 2.80, Se 2.94, Se 2.94", "Se 2.80, Se 2.94, Se 2.94"], "heights_over_the_clean_slab's_highest_atom_but_H_ang": [2.21, 2.21, 2.21], "largest_move_of_a_slab_atom_but_H_ang": 0.05, "bader_charge_e": 2.02, "atoms'_Hirshfeld_moments_muB": [0.0, 0.0, 0.0], "moment_of_the_cell_muB": 0.0, "highest_filled_and_lowest_empty_level_on_the_mesh_from_the_vacuum_eV": [-4.18, -3.49], "binding_within_the_cluster_lifted_off_and_frozen_eV": 0.6, "binding_of_that_frozen_cluster_to_the_slab_eV": 1.74, "distance_to_its_periodic_image_ang": 10.1, "atoms_from_its_middle_ang": ["Mg 0.00 1.79 0.00", "Mg -1.55 -0.89 0.00", "Mg 1.55 -0.89 0.00"], "nearest_slab_atoms_ang": ["Se 0.00 0.00 -2.15", "Se -1.67 -2.86 -2.19", "Se -3.31 -0.01 -2.19", "Se -1.64 2.88 -2.19", "Se 1.67 -2.86 -2.19", "Se 1.64 2.88 -2.19", "Se 3.31 -0.01 -2.19"]}, "heaped": {"shape": "planar", "raised_atoms": 1, "distances_between_neighbours_ang": [3.0, 3.0, 3.54], "each_atom's_nearest_in_the_slab_ang": ["Se 2.74, Se 2.77, Se 2.83", "Se 2.74, Se 2.77, Se 2.83", "Se 4.55"], "heights_over_the_clean_slab's_highest_atom_but_H_ang": [2.05, 2.05, 4.45], "largest_move_of_a_slab_atom_but_H_ang": 0.12, "bader_charge_e": 1.68, "atoms'_Hirshfeld_moments_muB": [0.0, 0.0, 0.3], "moment_of_the_cell_muB": 0.0, "highest_filled_and_lowest_empty_level_on_the_mesh_from_the_vacuum_eV": [-3.63, -3.4], "binding_within_the_cluster_lifted_off_and_frozen_eV": 0.51, "binding_of_that_frozen_cluster_to_the_slab_eV": 1.34, "distance_to_its_periodic_image_ang": 9.7, "atoms_from_its_middle_ang": ["Mg 1.77 0.12 -0.80", "Mg -1.77 0.12 -0.80", "Mg 0.00 -0.23 1.60"], "nearest_slab_atoms_ang": ["Se -1.66 -1.73 -2.82", "Se 1.66 -1.73 -2.82", "Se -3.32 1.17 -2.84", "Se 3.32 1.17 -2.84", "Se 0.00 1.18 -2.73"]}}, "lone_adatom": {"binding_against_the_free_atom_eV": {"r²SCAN+rVV10": 0.42, "PBEsol": 0.43, "rev-vdW-DF2": 0.36}, "in_r²SCAN+rVV10": {"each_atom's_nearest_in_the_slab_ang": ["Se 2.87, Se 2.87, Se 2.87"], "heights_over_the_clean_slab's_highest_atom_but_H_ang": [2.15], "largest_move_of_a_slab_atom_but_H_ang": 0.04, "bader_charge_e": 0.73, "atoms'_Hirshfeld_moments_muB": [0.0], "moment_of_the_cell_muB": 0.0, "highest_filled_and_lowest_empty_level_on_the_mesh_from_the_vacuum_eV": [-4.38, -3.7]}}, "free_atom's_unpaired_electrons": {"r²SCAN+rVV10": 0.0, "PBEsol": 0.0, "rev-vdW-DF2": 0.0, "HSE06+D3(BJ)": 0.0}, "bulk_metal_cohesive_energy_eV": {"r²SCAN+rVV10": 1.82, "PBEsol": 1.72, "rev-vdW-DF2": 1.37}, "clean_slab_in_r²SCAN+rVV10": {"band_edges_from_the_vacuum_on_a_3x3_mesh_through_Gamma_eV": [-5.58, -4.01]}, "other_runs": "Those of the lone adatom, the clean slab and the other references are in this pair's record of two atoms, and each smaller cluster's in its own.", "run_times": ["relaxations with a learned potential, and not DFT, 4 runs (51 atoms): 1 to 6 s each on one shared H100.", "search for a cluster's structures on the learned potential PET-MAD-S v1.6.0 (51 atoms): 190 s on 8 vCPUs (Intel Xeon).", "search for a cluster's structures on the learned potential PET-OMat-S v1.0.0 (51 atoms): 156 s on 8 vCPUs (AMD EPYC).", "r²SCAN+rVV10 points of a first look at a cluster, in the DFT code, 6 runs (51 atoms): 11 to 19 s each on one H100.", "r²SCAN+rVV10 points of a first look at a cluster (first steps chosen on PET-MAD-S v1.6.0, corrected to them), in the DFT code, 3 runs (51 atoms): 18 to 20 s each on one H100.", "r²SCAN+rVV10 points of a first look at a cluster (first steps chosen on PET-OMat-S v1.0.0, corrected to them), in the DFT code, 6 runs (51 atoms): 17 to 27 s each on one H100.", "r²SCAN+rVV10 points that relax a cluster (first steps chosen on PET-OMat-S v1.0.0, corrected to them), in the DFT code, 3 runs (51 atoms): 13 to 17 s each on one H100.", "r²SCAN+rVV10 points that relax a cluster, with the search for lower states (first steps chosen on PET-OMat-S v1.0.0, corrected to them), in the DFT code, 3 runs (51 atoms): 32 to 51 s each on one H100.", "PBEsol points that relax a cluster, with the search for lower states (first steps chosen on PET-OMat-S v1.0.0, corrected to them), in the DFT code, 2 runs (51 atoms): 20 to 37 s each on one H100.", "rev-vdW-DF2 points that relax a cluster, with the search for lower states (first steps chosen on PET-OMat-S v1.0.0, corrected to them), in the DFT code, 2 runs (51 atoms): 24 to 34 s each on one H100.", "r²SCAN+rVV10 single points of a cluster lifted off its slab, with the search for lower states, in the DFT code, 2 runs (3 atoms): 9 s each on one H100."]}